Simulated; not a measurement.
{"property": "nucleation of a metal on a surface: a small cluster, flat against heaped", "metal": "W", "atoms": 6, "substrate": "TiN(111), with a full layer of O in the places of the next N", "series": ["W clusters on TiN(111), with a full layer of O in the places of the next N, by the number of atoms", "Clusters of 6 atoms on TiN(111), with a full layer of O in the places of the next N, by the metal", "Clusters of 6 W atoms, by the substrate"], "slab": "The slab was cut from the bulk crystal, with 7 atomic layers, of which 4 are Ti. The lowest 3 are held at the bulk's places. A held layer of O covers its back. Its cell has 108 atoms. The full, ordered layer is an idealised ending.", "method": "Plane-wave PAW DFT, with a dipole correction, a 3×3 k-mesh and 0.15 eV of Gaussian smearing, from which the energies are extrapolated to none. r²SCAN+rVV10 (cutoff 570 eV) chose the structures. RPBE (510 eV) and PBEsol (510 eV) relaxed those again wherever they give a value, with no wider search. All are on r²SCAN+rVV10's lattice. In the DFT code each final energy had a search for lower electronic states with collinear spins, which doesn't try every magnetic order. There is no spin–orbit, zero-point or thermal term, and no vibrations were calculated. The free atom is in each method's lowest state, which needn't be the real atom's.", "search": "The learned potentials PET-MAD-S v1.6.0 and PET-OMat-S v1.0.0 (with D3) and a third one relaxed 490 random, grown and altered starts, and any that split or came within 4.3 Å of its periodic image was dropped. r²SCAN+rVV10 at 450 eV on a 2×2 k-mesh shifted off Γ began to relax 26 of their low structures, and went on with 7, of which 3 had the full settings. A potential also chose some of the relaxations' steps, but every structure here ends on DFT's own forces (at most 0.06 eV/Å, or 0.08 in the other relaxed methods).", "definitions": "A cluster is heaped if an atom sits on top of others, or stands over 1.2 Å above one and clearly further from the slab, so an upright one counts. Any other is called flat, and can be tilted, puckered or even three-dimensional. Either may be a saddle. One under which a bond of the slab has parted counts apart, as reacted. Reactions, alloying and defects weren't searched for. But for their difference, the energies are of the lower of flat and heaped, and a positive binding is a gain.", "known_errors": "This method missed our own marks against measurements. In r²SCAN+rVV10, dimers' binding on metals had a median error of 47% (0.09 eV; always guessing the measured median gives 34%), too strong in 6 of 14, with the right sign in 10 of 11 changes over 0.1 eV. Lone atoms' binding, nearly all on metals, had a median error of 26% (0.53 eV; always guessing the measured median gives 15%), too strong in 21 of 26, with the right sign in 48 of 62 changes over 0.1 eV. Whether the flat cluster of six is the lower gave the observed wetting in 50 of 59 pairs, and wrongly said 'wets' in 9 and 'does not wet' in 0, while guessing that metals alone are wetted gets 50. No nitride, silica or passivated face was among these. A search of twice the effort from another seed, on 25 random pairs of this sort, ended over 0.1 eV lower for 8 of 129 structures and as much higher for 1 (by at most 1.2 eV, or 11% of that one's binding against free atoms). It found 6 forms that the first hadn't, and missed 3. With a denser mesh (and a metal one layer thicker) or a wider sheet, the binding per atom of 12 clusters of four against free atoms moved by at most 0.09 eV (2%). Heaped less flat moved by at most 0.11 eV (10% of its mean size), but for one case whose new search missed the lowest heap, by 2.0 eV.", "doubts": ["Some of these results are doubtful; see the notes after them."], "energies_eV": {"heaped less flat, for the whole cluster (positive if flat is lower)": {"r²SCAN+rVV10": -0.8, "RPBE": -0.75, "PBEsol": -0.95}, "binding per atom, against lone adatoms": {"r²SCAN+rVV10": 1.44, "RPBE": 1.32, "PBEsol": 1.13}, "binding of the last atom, against a lone adatom": {"r²SCAN+rVV10": 2.34, "RPBE": 1.56, "PBEsol": 2.03}, "energy per atom over the bulk metal": {"r²SCAN+rVV10": 3.04, "RPBE": 2.8, "PBEsol": 2.97}, "binding per atom, against free atoms": {"r²SCAN+rVV10": 5.31, "RPBE": 4.85, "PBEsol": 6.18}, "binding against two clusters, of 4 and 2 atoms": {"r²SCAN+rVV10": 4.0, "RPBE": 3.8, "PBEsol": 4.41}, "binding against two clusters, of 3 and 3 atoms": {"r²SCAN+rVV10": 4.75, "RPBE": 3.88, "PBEsol": 4.14}}, "agreement_on_the_sign": {"heaped less flat, for the whole cluster (positive if flat is lower)": "all 3 methods agree", "binding per atom, against lone adatoms": "all 3 methods agree"}, "structures_in_r²SCAN+rVV10": {"surface_cell_ang": [[10.35, 0.0], [-5.17, 8.96]], "flat": {"shape": "planar", "raised_atoms": 0, "distances_between_neighbours_ang": [2.27, 2.27, 2.43, 2.45, 2.46, 2.51, 2.53, 2.73, 2.73], "each_atom's_nearest_in_the_slab_ang": ["O 2.00", "O 1.99", "O 1.99", "O 2.01", "O 2.02", "O 1.99"], "heights_over_the_clean_slab's_highest_atom_but_H_ang": [2.11, 2.06, 1.95, 2.14, 2.13, 2.07], "largest_move_of_a_slab_atom_but_H_ang": 0.23, "bader_charge_e": 2.86, "atoms'_Hirshfeld_moments_muB": [0.0, 0.8, 0.0, 0.0, 0.0, -0.7], "moment_of_the_cell_muB": -0.1, "work_function_eV": 4.27, "binding_within_the_cluster_lifted_off_and_frozen_eV": 21.07, "binding_of_that_frozen_cluster_to_the_slab_eV": 9.99, "distance_to_its_periodic_image_ang": 5.7, "atoms_from_its_middle_ang": ["W -1.58 0.91 0.03", "W -1.87 -1.61 -0.02", "W 0.53 -0.30 -0.13", "W 2.39 1.29 0.07", "W 0.11 -2.72 0.05", "W 0.42 2.43 -0.01"], "nearest_slab_atoms_ang": ["O -2.28 -1.77 -1.96", "O 0.46 -0.23 -2.12", "O 0.37 2.83 -1.96", "O -2.16 1.26 -1.85", "O 2.93 1.29 -1.87", "O 0.35 -3.22 -1.89", "Ti -1.35 -0.24 -3.11", "Ti 1.29 -1.77 -3.07", "Ti 1.27 1.30 -3.14"]}, "heaped": {"shape": "three-dimensional", "raised_atoms": 1, "distances_between_neighbours_ang": [2.36, 2.36, 2.37, 2.39, 2.49, 2.49, 2.61, 2.61, 2.76, 2.76], "each_atom's_nearest_in_the_slab_ang": ["O 2.04", "O 2.00, O 2.26, O 2.26", "O 2.04", "O 2.01", "O 2.01", "O 3.41"], "heights_over_the_clean_slab's_highest_atom_but_H_ang": [2.06, 1.45, 2.06, 2.07, 2.07, 3.37], "largest_move_of_a_slab_atom_but_H_ang": 0.2, "bader_charge_e": 3.03, "atoms'_Hirshfeld_moments_muB": [0.8, 0.0, -0.8, 0.7, -0.7, 0.0], "moment_of_the_cell_muB": 0.0, "work_function_eV": 4.09, "binding_within_the_cluster_lifted_off_and_frozen_eV": 22.05, "binding_of_that_frozen_cluster_to_the_slab_eV": 9.8, "distance_to_its_periodic_image_ang": 6.4, "atoms_from_its_middle_ang": ["W 0.50 -2.12 -0.12", "W 1.89 0.00 -0.73", "W 0.50 2.12 -0.12", "W -1.67 1.19 -0.11", "W -1.67 -1.19 -0.11", "W 0.46 0.00 1.19"], "nearest_slab_atoms_ang": ["O 0.57 0.00 -2.23", "O -2.13 -1.53 -2.03", "O -2.13 1.53 -2.03", "O 0.51 2.96 -1.98", "O 0.51 -2.96 -1.98", "O 3.08 1.40 -2.05", "O 3.08 -1.40 -2.05", "Ti 1.38 -1.55 -3.24", "Ti 1.38 1.55 -3.24", "Ti 4.01 0.00 -3.17", "Ti -1.22 0.00 -3.20"]}}, "lone_adatom": {"binding_against_the_free_atom_eV": {"r²SCAN+rVV10": 3.87, "RPBE": 3.53, "PBEsol": 5.04}, "in_r²SCAN+rVV10": {"each_atom's_nearest_in_the_slab_ang": ["O 1.94, O 1.94, O 1.94"], "heights_over_the_clean_slab's_highest_atom_but_H_ang": [0.89], "largest_move_of_a_slab_atom_but_H_ang": 0.28, "bader_charge_e": 1.32, "atoms'_Hirshfeld_moments_muB": [0.0], "moment_of_the_cell_muB": 0.0, "work_function_eV": 4.59}}, "free_atom's_unpaired_electrons": {"r²SCAN+rVV10": 6.0, "RPBE": 6.0, "PBEsol": 6.0}, "bulk_metal_cohesive_energy_eV": {"r²SCAN+rVV10": 8.35, "RPBE": 7.66, "PBEsol": 9.14}, "clean_slab_in_r²SCAN+rVV10": {"work_function_eV": 5.64}, "other_runs": "Those of the lone adatom, the clean slab and the other references are in this pair's record of two atoms, and each smaller cluster's in its own.", "notes_on_the_results": {"doubts": ["With 2 and 3 W a reacted structure lies lower in r²SCAN+rVV10, so the intact ones that the energies use are only metastable.", "The program questioned the state or energy of the flat cluster of 5 in PBEsol (uncompensated_moments)."]}, "run_times": ["relaxations with a learned potential, and not DFT, 5 runs (114 atoms): 1 to 29 s each on one shared H100.", "search for a cluster's structures on the learned potential PET-MAD-S v1.6.0 (114 atoms): 560 s on 8 vCPUs (Intel Xeon).", "search for a cluster's structures on the learned potential PET-OMat-S v1.0.0 (114 atoms): 577 s on 8 vCPUs (Intel Xeon).", "r²SCAN+rVV10 points of a first look at a cluster, in the DFT code, 10 runs (114 atoms): 142 to 1,442 s each on 16 vCPUs (AMD EPYC, Intel Xeon).", "r²SCAN+rVV10 points of a first look at a cluster (first steps chosen on PET-OMat-S v1.0.0, corrected to them), in the DFT code, 8 runs (114 atoms): 167 to 2,432 s each on 16 vCPUs (AMD EPYC, Intel Xeon).", "r²SCAN+rVV10 points of a first look at a cluster (first steps chosen on PET-MAD-S v1.6.0, corrected to them), in the DFT code, 8 runs (114 atoms): 151 to 1,170 s each on 16 vCPUs (AMD EPYC, Intel Xeon, Intel Xeon Platinum 8375C).", "r²SCAN+rVV10 points that relax a cluster (first steps chosen on PET-MAD-S v1.6.0, corrected to them), in the DFT code, 4 runs (114 atoms): 209 to 628 s each on 16 vCPUs (AMD EPYC, AMD EPYC 9R45, Intel Xeon 6975P-C, Intel Xeon Platinum 8259CL).", "r²SCAN+rVV10 points that relax a cluster (first steps chosen on PET-OMat-S v1.0.0, corrected to them), in the DFT code, 2 runs (114 atoms): 604 to 1,442 s each on 16 vCPUs (AMD EPYC, Intel Xeon Platinum 8259CL).", "r²SCAN+rVV10 points that relax a cluster, with the search for lower states (first steps chosen on PET-MAD-S v1.6.0, corrected to them), in the DFT code, 3 runs (114 atoms): 898 to 2,230 s each on 32 vCPUs (AMD EPYC).", "RPBE points that relax a cluster, with the search for lower states (first steps chosen on PET-MAD-S v1.6.0, corrected to them), in the DFT code, 2 runs (114 atoms): 910 to 940 s each on 32 vCPUs (AMD EPYC 9755, Intel Xeon).", "PBEsol points that relax a cluster, with the search for lower states (first steps chosen on PET-MAD-S v1.6.0, corrected to them), in the DFT code, 2 runs (114 atoms): 647 to 1,132 s each on 32 vCPUs (AMD EPYC 9755, Intel Xeon).", "r²SCAN+rVV10 single points of a cluster lifted off its slab, with the search for lower states, in the DFT code, 2 runs (6 atoms): 218 to 674 s each on 8 vCPUs (AMD EPYC)."]}